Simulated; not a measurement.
{"formula": "La4Ge2As", "space_group": "I-42d", "property": "plasma frequency and Fermi velocity", "method": {"name": "r²SCAN", "program": "The DFT code and BoltzTraP2 26.3.1", "known_error": "In our tests on 28 metals, its plasma frequencies missed the measured ones by 13% in the median and were mostly too high, most of all in the magnets Fe and FeSn, at 1.7 and 2.6 times the measured."}, "notes": ["BoltzTraP2 interpolated the bands from 59 irreducible k-points. The sums over the Fermi surface are at 300 K, without spin–orbit coupling. The plasma frequency is Drude's, unscreened. All electrons are taken to have one mean free path λ, which isn't calculated. Correlations that make electrons heavier are left out.", "These are the figures of the magnetic order that is given, and can change much with that order."], "caution": "The crystal's structure or ground state is in some doubt; see the notes after the results.", "structure": {"cell": {"a": 9.344, "c": 9.33}, "sites": [["La", "16e", 0.0676, 0.1846, 0.3095], ["Ge", "8d", 0.3742, 0.25, 0.125], ["As", "4a", 0, 0, 0]], "relaxed_in": "r²SCAN", "starting_structure": "a guess, made by putting other elements into another crystal's structure, and relaxing or resizing it with learned potentials"}, "values": {"plasma_frequency_eV": 1.61, "rms_fermi_velocity_1e5_m_per_s": 1.79, "resistivity_times_mean_free_path_1e-16_ohm_m2": 38.6, "lowest_plasma_frequency_eV": 1.53, "highest_plasma_frequency_eV": 1.65, "resistivity_times_mean_free_path_along_best_axis_1e-16_ohm_m2": 37.6, "resistivity_times_mean_free_path_along_worst_axis_1e-16_ohm_m2": 40.7, "spin_polarisation_of_current_percent": 42}, "ground_state": {"method": "r²SCAN", "program": "dft", "energy_above_hull_meV_per_atom": 14, "magnetic_order": "ferromagnetic", "kind_of_order_is_decided_in_this_method": false}, "notes_on_the_results": {"notes": ["The plasma frequency is 1.65 eV in the ab plane and 1.53 along c, with a root mean square of 1.61.", "The resistivity times λ is 37.6 × 10⁻¹⁶ Ω m² in the ab plane and 40.7 along c, with a harmonic mean of 38.6.", "The mean plasma frequency is 1.36 eV for the majority spin and 0.87 eV for the minority spin, which add in squares. In these sums the two spins have 0.52 and 0.38 states per eV and atom, with root-mean-square velocities of 1.98 and 1.48 × 10⁵ m/s. With one relaxation time, the current's spin polarisation is 42%, in favour of the majority spin.", "The remaining notes are on the crystal's structure and ground state.", "The magnetic order is undecided, since the lowest states are too close to rank with confidence. DFT often gives a metal weak moments that the real one lacks, so this one's may not be real."]}, "run_times": {"this_property": ["r²SCAN single point with band energies, 3 runs (14 atoms, 6×6×6 k-mesh, spin-polarised): from 53 s (bands at 27 k-points) to 2.4 min (bands at 320 k-points) on 16 vCPUs (AMD EPYC), summing to 4.2 min.", "BoltzTraP2, band interpolation and Boltzmann transport, 2 runs (14 atoms, 17 bands): 3 s (27 irreducible k-points) and 3 s (59 irreducible k-points) on 4 vCPUs (AMD EPYC).", "Together these used 67 vCPU-minutes."]}}